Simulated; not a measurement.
{"material": "P-43m Cu₃TaS₄(110) on F-43m BP(110)", "family": "junctions of semiconductors and insulators", "design": {"substrate": "BP", "film": "Cu3TaS4", "fit": 1}, "method": "One abrupt interface between two stoichiometric slabs in vacuum, at 0 K, with the film strained to the substrate. Indices are on the axes of each space group's standard setting. Each crystal was relaxed beforehand in r²SCAN+rVV10 in VASP. The learned potential PET-MAD ranked its faces and endings, and with D3 chose the arrangement, and but for magnetic metals and some other magnets set the film's thinning and inner displacements and each slab's far face, which DFT holds as they are. r²SCAN+rVV10 in our DFT code (PAW, 480 eV, dipole correction) relaxed up to 6 Å on each side of the interface, and the same atoms of each slab alone, for up to three pairs of endings. The values are those of the pair with the highest work of separation less the cost of its two cuts, which is the potential's less what the bare slabs gain in DFT. That pair's bare film is then compared, by its shape, with a table, made once beforehand, of the substrates that this library's calculations relaxed for the same cut of its face. Here the most like of them lies clearly above the lowest in a cell that tiles this one, of those with no more paired anions. So the film is also started from that lowest slab, strained to fit, and relaxed and run in the same way as the search's. It ends 0.15 J/m² lower, so the work of separation, the film's bare levels and the dipole are that film's. The field that carries the film's band edges to the interface in the joined cell is still fitted with the search's own film. Band edges are those of the unstrained bulk crystals in HSE06, plus any spin–orbit shift, lined up by the atoms' potentials in each slab's middle, and followed to the interface along any field there. The spin–orbit shifts of Cu₃TaS₄ are from r²SCAN in VASP.", "check_against_measurements": {"summary": "The valence offsets were compared with published measurements on 103 pairs, whatever face was measured, and the conduction offsets on 40, many of them derived from measured gaps. They were 0.91 and 0.93 eV off (root mean square). Half of the valence offsets were within 0.38 eV, but 19 missed by over 1 eV, and the worst by 3.9 eV. Sorted afterwards, those with a face that is said to be made neutral by a partly filled plane, or with a warning of a field, did no better than predicting no change, and those with a gap of over 6 eV were about 1.2 eV off. The work and the dipole are unchecked. About a fifth of the library was added after this comparison: most of its magnets, ordered alloys and semimetals, every crystal of over 24 atoms, and those with Pr, Nd or a noble gas.", "properties": {"valence offset": {"bar": "missed, with a mean error in a change of 0.92 eV, against a bar of 0.35 and 1.76 for predicting no change", "least_change_taken_as_resolved": "0.95 eV"}, "conduction offset": {"bar": "missed, with a mean error in a change of 0.70 eV, against a bar of 0.35 and 1.42 for predicting no change", "least_change_taken_as_resolved": "0.95 eV"}}}, "known_limit": "Our DFT code often warns that a k-mesh, which is shifted off Γ, lacks the crystal's symmetry. For 107 bulk crystals with that warning, the HSE06 gaps were within 0.1 eV of VASP's. Its effect on the slabs is untested.", "warnings": ["Nothing tests how far the two crystals would react in time, or whether this interface could be grown. Other faces, endings or oxygen contents can give very different values."], "caution": "Some of these results are doubtful; see the notes after them.", "substrate": {"formula": "BP", "space_group": "F-43m", "lattice_lengths_A": [4.527, 4.527, 4.527], "face": "(110)", "cells_in_the_ending": 1, "outer_planes_before_relaxing": "BP, BP at 1.6 Å", "on_the_relaxed_bare_face": "each element's outermost atom lies at a depth of 0.0 Å for P and 0.5 Å for B", "hse06_gap_eV": 1.95, "r2scan_rvv10_gap_without_spin_orbit_coupling_eV": 1.38, "spin_orbit_coupling_included": false, "bare_ionisation_energy_eV": 6.09, "bare_electron_affinity_eV": 4.14}, "film": {"formula": "Cu3TaS4", "space_group": "P-43m", "lattice_lengths_A": [5.448, 5.448, 5.448], "face": "(110)", "cells_in_the_ending": 1, "outer_planes_before_relaxing": "CuS, CuTaS₂ at 1.9 Å (the cut goes through a plane of Cu₂S₂, and leaves it partly filled, with CuS)", "on_the_relaxed_bare_face": "each element's outermost atom lies at a depth of 0.0 Å for S, 1.7 Å for Ta and 1.8 Å for Cu", "note": "The lattice lengths are the unstrained crystal's, and the bare levels the strained film's.", "hse06_gap_eV": 2.85, "r2scan_rvv10_gap_without_spin_orbit_coupling_eV": 2.06, "spin_orbit_coupling_included": true, "bare_ionisation_energy_eV": 7.8, "bare_electron_affinity_eV": 4.95}, "fit": "1 cell of Cu₃TaS₄(110) on 3 of BP(110), with [001] along [1-1-2], in 43.5 Å² and 124 atoms; the film is strained by +1.8% and +1.8% in the plane and −1.1% along its normal", "values": {"valence_offset_eV": -0.5, "conduction_offset_eV": 0.4, "work_of_separation_J_per_m2": 0.86, "shortest_distance_across_A": 1.96, "interface_dipole_eV": 1.21, "alignment": "straddling (type I), with the lower conduction edge in BP and the higher valence edge in BP"}, "standard_errors": {}, "definitions": {"valence_offset_eV": "The film's valence edge less the substrate's.", "conduction_offset_eV": "The film's conduction edge less the substrate's.", "work_of_separation_J_per_m2": "The energy to part the interface into two relaxed slabs, with the film still strained.", "shortest_distance_across_A": "The shortest distance between an atom of the substrate and one of the film.", "interface_dipole_eV": "How far joining raises the film's levels against the substrate's, from where a common vacuum level puts them."}, "search": ["the learned potential PET-MAD, with D3's dispersion, relaxed 32 placings, and has a work of separation of 1.13 J/m² for this one, against its own bare slabs", "BP ends, before relaxing and in one cell of its face, in BP, BP at 1.6 Å", "Cu₃TaS₄ ends, before relaxing and in one cell of its face, in CuS, CuTaS₂ at 1.9 Å (the cut goes through a plane of Cu₂S₂, and leaves it partly filled, with CuS)"], "other_endings": [], "bonding": "shortest distance across 1.96 Å (S–B, the film's atom first); contacts within 1.17 times their covalent radii and 0.7 Å of both atoms' shortest: S–B 2.3 per nm² at 1.96 Å, Cu–P 4.6 per nm² at 2.22–2.41 Å, Cu–B 2.3 per nm² at 2.37 Å", "structure": {"cell_A": [[3.201, 4.527, 0.0], [-6.402, 4.527, 0.0], [0.0, 0.0, 56.0]], "symbols": "B P B P B P B P B P B P B P B P B P B P B P B P B P B P B P B P B P B P B P B P B P B P B P B P B P B P B P B P B P B P B P B P B P B P B P B P B P B P B P B P B P B P Cu S Cu Ta S S S Cu Cu S Cu Ta S S S Cu Cu S Cu Ta S S S Cu Cu S Cu Ta S S S Cu Cu S Cu Ta S S S Cu", "substrate_atoms": 84, "positions_from_the_learned_potential_A": [[-1.6, 6.56, 7.72], [-3.2, 5.61, 7.25], [-3.2, 4.53, 8.97], [-4.8, 3.43, 8.99], [-1.6, 6.79, 10.6], [-3.2, 5.66, 10.59], [-3.2, 4.53, 12.19], [-1.6, 7.92, 12.19], [-1.6, 6.79, 13.79], [-3.2, 5.66, 13.79], [-3.2, 4.53, 15.39], [-4.8, 3.4, 15.39], [-1.6, 6.79, 16.99], [-3.2, 5.66, 16.99], [-3.2, 4.53, 18.59], [-4.8, 3.4, 18.59], [-1.6, 6.79, 20.2], [-3.2, 5.66, 20.2], [-3.2, 4.53, 21.8], [-4.8, 3.4, 21.8], [-1.6, 6.79, 23.39], [-3.2, 5.66, 23.4], [-3.21, 4.52, 25.01], [-1.61, 7.92, 24.99], [-1.62, 6.78, 26.58], [-3.2, 5.65, 26.62], [-3.17, 4.47, 28.19], [-1.6, 7.9, 28.18], [-4.8, 6.56, 7.72], [0.0, 1.09, 7.25], [0.0, 0.0, 8.97], [1.6, 3.43, 8.99], [-4.8, 6.79, 10.6], [0.0, 1.13, 10.59], [0.0, 0.0, 12.19], [1.6, 3.4, 12.19], [1.6, 2.26, 13.79], [-0.0, 1.13, 13.79], [0.0, 0.0, 15.39], [1.6, 3.4, 15.39], [1.6, 2.26, 16.99], [-0.0, 1.13, 16.99], [0.0, 0.0, 18.59], [1.6, 3.4, 18.59], [1.6, 2.26, 20.2], [-0.0, 1.13, 20.2], [0.0, 0.0, 21.8], [1.6, 3.4, 21.8], [-4.8, 6.79, 23.39], [-0.0, 1.14, 23.39], [0.0, 0.01, 24.98], [1.61, 3.4, 24.99], [-4.78, 6.78, 26.59], [0.0, 1.19, 26.58], [-3.2, 8.87, 27.85], [1.58, 3.43, 28.2], [-1.6, 2.03, 7.72], [0.0, 5.61, 7.25], [0.0, 4.53, 8.97], [-1.6, 3.43, 8.99], [-1.6, 2.26, 10.6], [0.0, 5.66, 10.59], [-0.0, 4.53, 12.19], [-1.6, 3.4, 12.19], [-1.6, 2.26, 13.79], [-0.0, 5.66, 13.79], [-0.0, 4.53, 15.39], [-1.6, 3.4, 15.39], [-1.6, 2.26, 16.99], [-0.0, 5.66, 16.99], [-0.0, 4.53, 18.59], [-1.6, 3.4, 18.59], [-1.6, 2.26, 20.2], [-0.0, 5.66, 20.2], [-0.0, 4.53, 21.8], [-1.6, 3.4, 21.8], [-1.6, 2.27, 23.4], [-0.0, 5.66, 23.39], [0.0, 4.52, 24.99], [-1.6, 3.4, 25.0], [-1.6, 2.28, 26.61], [-0.01, 5.7, 26.59], [-0.06, 4.34, 27.9], [-1.59, 3.33, 28.3], [-3.82, 7.26, 48.32], [-3.05, 5.24, 48.75], [-3.6, 4.01, 46.85], [-1.93, 6.23, 46.95], [-2.74, 8.44, 46.79], [0.34, 6.32, 46.91], [-2.65, 5.14, 45.04], [-0.29, 5.14, 45.02], [-3.53, 7.28, 44.95], [0.51, 2.88, 44.96], [-0.33, 1.72, 43.09], [1.27, 3.98, 43.09], [0.52, 6.15, 43.09], [-2.82, 8.52, 43.09], [0.49, 2.89, 41.21], [-3.54, 7.36, 41.18], [-0.34, 5.1, 41.18], [-2.71, 5.15, 41.16], [-3.53, 3.98, 39.28], [-1.93, 6.24, 39.28], [-2.68, 8.41, 39.28], [0.38, 6.26, 39.28], [-2.71, 5.15, 37.4], [-0.34, 5.1, 37.37], [-3.54, 7.36, 37.37], [0.49, 2.89, 37.35], [-0.33, 1.72, 35.47], [1.27, 3.98, 35.47], [0.52, 6.15, 35.47], [-2.82, 8.52, 35.47], [0.51, 2.87, 33.6], [-3.53, 7.25, 33.65], [-0.27, 5.13, 33.51], [-2.62, 5.13, 33.52], [-3.57, 3.95, 31.81], [-1.95, 6.23, 31.61], [-2.71, 8.42, 31.84], [0.32, 6.26, 31.58], [-3.32, 5.33, 29.93], [-3.29, 7.65, 29.8]], "relaxed_positions_A": [[-1.6, 6.56, 7.72], [-3.2, 5.61, 7.25], [-3.2, 4.53, 8.97], [-4.8, 3.43, 8.99], [-1.6, 6.79, 10.6], [-3.2, 5.66, 10.59], [-3.2, 4.53, 12.19], [-1.6, 7.92, 12.19], [-1.6, 6.79, 13.79], [-3.2, 5.66, 13.79], [-3.2, 4.53, 15.39], [-4.8, 3.4, 15.39], [-1.6, 6.79, 16.99], [-3.2, 5.66, 16.99], [-3.2, 4.53, 18.59], [-4.8, 3.4, 18.59], [-1.6, 6.79, 20.2], [-3.2, 5.66, 20.2], [-3.2, 4.53, 21.8], [-4.8, 3.4, 21.8], [-1.6, 6.79, 23.39], [-3.2, 5.66, 23.41], [-3.2, 4.52, 25.01], [-1.6, 7.92, 25.0], [-1.62, 6.77, 26.58], [-3.19, 5.64, 26.64], [-3.18, 4.45, 28.19], [-1.61, 7.87, 28.22], [-4.8, 6.56, 7.72], [0.0, 1.09, 7.25], [0.0, 0.0, 8.97], [1.6, 3.43, 8.99], [-4.8, 6.79, 10.6], [0.0, 1.13, 10.59], [0.0, 0.0, 12.19], [1.6, 3.4, 12.19], [1.6, 2.26, 13.79], [0.0, 1.13, 13.79], [0.0, 0.0, 15.39], [1.6, 3.4, 15.39], [1.6, 2.26, 16.99], [0.0, 1.13, 16.99], [0.0, 0.0, 18.59], [1.6, 3.4, 18.59], [1.6, 2.26, 20.2], [0.0, 1.13, 20.2], [0.0, 0.0, 21.8], [1.6, 3.4, 21.8], [-4.8, 6.79, 23.39], [0.0, 1.14, 23.39], [0.0, -0.0, 24.99], [1.61, 3.4, 25.0], [-4.78, 6.77, 26.58], [0.01, 1.19, 26.58], [-3.19, 8.86, 27.83], [1.59, 3.41, 28.19], [-1.6, 2.03, 7.72], [0.0, 5.61, 7.25], [0.0, 4.53, 8.97], [-1.6, 3.43, 8.99], [-1.6, 2.26, 10.6], [0.0, 5.66, 10.59], [0.0, 4.53, 12.19], [-1.6, 3.4, 12.19], [-1.6, 2.26, 13.79], [0.0, 5.66, 13.79], [0.0, 4.53, 15.39], [-1.6, 3.4, 15.39], [-1.6, 2.26, 16.99], [0.0, 5.66, 16.99], [0.0, 4.53, 18.59], [-1.6, 3.4, 18.59], [-1.6, 2.26, 20.2], [0.0, 5.66, 20.2], [0.0, 4.53, 21.8], [-1.6, 3.4, 21.8], [-1.6, 2.27, 23.4], [0.0, 5.66, 23.4], [0.01, 4.52, 24.99], [-1.6, 3.4, 25.0], [-1.59, 2.29, 26.61], [-0.0, 5.7, 26.6], [-0.06, 4.32, 27.88], [-1.58, 3.3, 28.34], [-3.84, 7.21, 48.36], [-3.07, 5.19, 48.79], [-3.62, 3.96, 46.89], [-1.96, 6.17, 46.99], [-2.76, 8.39, 46.83], [0.32, 6.26, 46.95], [-2.67, 5.08, 45.08], [-0.31, 5.09, 45.06], [-3.55, 7.23, 44.99], [0.48, 2.83, 45.0], [-0.35, 1.66, 43.14], [1.25, 3.92, 43.13], [0.5, 6.1, 43.13], [-2.84, 8.47, 43.13], [0.47, 2.83, 41.25], [-3.56, 7.31, 41.22], [-0.36, 5.04, 41.22], [-2.73, 5.1, 41.2], [-3.55, 3.93, 39.32], [-1.95, 6.19, 39.32], [-2.71, 8.36, 39.32], [0.36, 6.21, 39.32], [-2.73, 5.1, 37.44], [-0.36, 5.05, 37.41], [-3.57, 7.31, 37.41], [0.47, 2.84, 37.39], [-0.35, 1.66, 35.51], [1.25, 3.92, 35.51], [0.5, 6.1, 35.51], [-2.84, 8.47, 35.51], [0.48, 2.82, 33.63], [-3.55, 7.23, 33.66], [-0.3, 5.07, 33.55], [-2.65, 5.09, 33.57], [-3.61, 3.92, 31.84], [-1.97, 6.19, 31.65], [-2.73, 8.38, 31.86], [0.3, 6.23, 31.64], [-3.33, 5.28, 29.96], [-3.37, 7.59, 29.83]], "largest_force_eV_per_A": 0.025}, "notes_on_the_results": {"warnings": ["Cu₃TaS₄'s bare levels, and so the dipole, are those of its partly filled plane, and may be far from a real surface's. So may the line-up, where the crystals hardly bond.", "Alone, the slab of Cu₃TaS₄ has rearranged, moving an atom of Cu by 3.9 Å. Its bare levels are that slab's, and the work is measured against it.", "The joined cell is the search's own, and wasn't started again from the lower bare film, so it may not be the lowest. A lower one would have a higher work, and could have another line-up and dipole.", "The comparison with measurements had each search's own bare slabs and joined cell, so it doesn't test a work that is found this way."]}, "run_times": ["structure search with the learned potential PET-MAD and D3 (124 atoms): 322 s on 16 vCPUs (AMD EPYC).", "r²SCAN+rVV10 potentials and edges of a bulk crystal in our DFT code, 2 runs (2 to 8 atoms): 6 to 9 s each on 16 vCPUs (AMD EPYC, Intel Xeon).", "HSE06 band edges of a bulk crystal in our DFT code, 2 runs (2 to 8 atoms): 7 to 15 s each on 16 vCPUs (AMD EPYC, Intel Xeon).", "r²SCAN+rVV10 relaxation of a slab in our DFT code, 3 runs (40 to 124 atoms): 39 to 324 s each on 16 vCPUs (AMD EPYC, Intel Xeon).", "r²SCAN+rVV10 single point of a slab in our DFT code, 3 runs (40 to 124 atoms): 25 to 331 s each on 16 vCPUs (AMD EPYC, Intel Xeon).", "r²SCAN+rVV10 relaxation of the film that starts from the table's slab in our DFT code (40 atoms): 89 s on 16 vCPUs (Intel Xeon).", "r²SCAN+rVV10 single point of the film that starts from the table's slab in our DFT code (40 atoms): 45 s on 16 vCPUs (Intel Xeon).", "HSE06 band edges of BP, at listed points and over the zone, in our DFT code (2 atoms): 7 s on 16 vCPUs (AMD EPYC).", "HSE06 band edges of Cu₃TaS₄, at listed points and over the zone, in our DFT code (8 atoms): 20 s on 16 vCPUs (AMD EPYC)."]}